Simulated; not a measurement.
{"formula": "Y2MgIr4Sn3", "space_group": "P-4m2", "property": "Bader charges", "method": {"name": "r²SCAN, with Bader's analysis of the density", "program": "our DFT code", "known_error": "In our tests on over 100 crystals, our DFT code's and VASP's mean charges of an element differed by 0.01 e in the median, and by about 0.3 e at most, in perchlorates, where our DFT code's match a calculation with all the electrons."}, "notes": ["Sites are numbered by element in the order of the structure's list, and are given only where an element's atoms differ by 0.05 e or more.", "A Bader charge is not an oxidation state: in a salt it's usually smaller, and in an alloy it also counts how the atoms share the space.", "Our own script averages the atoms' charges, and gives any maximum of the density on a bond between two like atoms of a non-metal or metalloid to those atoms.", "Electrons between the atoms, as in an electride, count as an atom's unless the density has a maximum there.", "The values leave out spin–orbit coupling."], "structure": {"cell": {"a": 4.234, "c": 11.443}, "sites": [["Y", "2g", 0, 0.5, 0.2524], ["Mg", "1a", 0, 0, 0], ["Ir", "1c", 0.5, 0.5, 0.5], ["Ir", "1d", 0, 0, 0.5], ["Ir", "2g", 0, 0.5, 0.8562], ["Sn", "1b", 0.5, 0.5, 0], ["Sn", "2g", 0, 0.5, 0.6313]], "relaxed_in": "r²SCAN", "starting_structure": "a guess, made by putting other elements into a known structure and scaling its cell"}, "values": {"mean_charges_e": {"Y": 1.84, "Mg": 1.57, "Ir": -1.57, "Sn": 0.34}, "charges_of_unlike_sites_e": {"Ir1": -1.01, "Ir2": -1.02, "Ir3": -2.12, "Sn1": 0.21, "Sn2": 0.4}, "mean_basin_volumes_Å3": {"Y": 16.3, "Mg": 5.8, "Ir": 26.9, "Sn": 19.7}}, "ground_state": {"method": "r²SCAN", "program": "our DFT code", "energy_above_hull_meV_per_atom": 120, "magnetic_order": "none"}, "run_times": {"this_property": ["Our DFT code, r²SCAN single point with Bader charges (10 atoms, 384 k-points): 33 s on 4 vCPUs (AMD EPYC)."]}}